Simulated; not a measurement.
{"series": "Competing phases: a (111) superlattice of perovskite BaTiO₃ and CaTiO₃, stress-free", "what_changes": "the number of planes of each", "about": "These values are gathered from the members' own records, and the series may have further members that aren't given here. A pair of members is compared in the methods that have both. The methods disagree on it if two put it in opposite orders, each by more than any stated margin, and it's otherwise too close to tell if one is within that margin. Signs are counted likewise. A percentage is null where the mean size is within the margin. Agreement between methods doesn't show that they're right.", "quantities": [{"quantity": "its energy over the compounds into which it could split, in meV per formula unit", "methods_and_checks": ["DFT in VASP at 0 K, in small ordered cells, from structures that the learned potential PET-MAD proposed. Each functional has its own relaxations, but for HSE06, which is on the r²SCAN+rVV10 structures. For such cells it has no check against measurements."], "members": [{"member": "3 and 1", "r²SCAN+rVV10": 128.6, "PBEsol": 109.5, "LDA": 128.6, "HSE06": 108.7}, {"member": "1 and 1", "r²SCAN+rVV10": 233.5, "PBEsol": 197.0, "LDA": 224.3, "HSE06": 207.4}, {"member": "2 and 2", "r²SCAN+rVV10": 177.9, "PBEsol": 155.5, "LDA": 175.5, "HSE06": 163.9}], "agreement": {"margin": 1.5, "all methods": {"on_each_member's_sign": {"agree": 3, "disagree": 0}, "on_each_pair's_order": {"agree": 3, "disagree": 0}}, "PBEsol against r²SCAN+rVV10": {"on_each_member's_sign": {"agree": 3, "disagree": 0}, "on_each_pair's_order": {"agree": 3, "disagree": 0}, "mean_difference": -26.0, "mean_absolute_difference_as_percent_of_the_mean_size": 14.4, "mean_absolute_difference_in_changes_between_members_as_percent_of_their_mean_size": 16.6}, "LDA against r²SCAN+rVV10": {"on_each_member's_sign": {"agree": 3, "disagree": 0}, "on_each_pair's_order": {"agree": 3, "disagree": 0}, "mean_difference": -3.87, "mean_absolute_difference_as_percent_of_the_mean_size": 2.1, "mean_absolute_difference_in_changes_between_members_as_percent_of_their_mean_size": 8.8}, "HSE06 against r²SCAN+rVV10": {"on_each_member's_sign": {"agree": 3, "disagree": 0}, "on_each_pair's_order": {"agree": 3, "disagree": 0}, "mean_difference": -20.0, "mean_absolute_difference_as_percent_of_the_mean_size": 11.1, "mean_absolute_difference_in_changes_between_members_as_percent_of_their_mean_size": 11.5}}}]}